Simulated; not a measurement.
{"property": "nucleation of a metal on a surface: a small cluster, flat against heaped", "metal": "Pd", "atoms": 6, "substrate": "bare wurtzite ZnO(10-10)", "series": ["Pd clusters on bare wurtzite ZnO(10-10), by the number of atoms", "Clusters of 6 atoms on bare wurtzite ZnO(10-10), by the metal", "Clusters of 6 Pd atoms, by the substrate"], "slab": "The slab was cut from the bulk crystal, with 4 bilayers, of which the lowest 2 are held. Its back is bare and relaxed. Its cell has 128 atoms.", "method": "Plane-wave PAW DFT, with a dipole correction, a 2×2 k-mesh shifted off Γ and 0.03 eV of Gaussian smearing, from which the energies are extrapolated to none. r²SCAN+rVV10 (cutoff 570 eV) chose the structures. PBEsol (510 eV) and rev-vdW-DF2 (510 eV) relaxed those again wherever they give a value, with no wider search. All are on r²SCAN+rVV10's lattice. HSE06+D3(BJ) (510 eV) gives single points on r²SCAN+rVV10's structures. In the DFT code each final energy had a search for lower electronic states with collinear spins, which doesn't try every magnetic order. There is no spin–orbit, zero-point or thermal term, and no vibrations were calculated. The free atom is in each method's lowest state, which needn't be the real atom's.", "search": "The learned potentials PET-MAD-S v1.6.0 and PET-OMat-S v1.0.0 (with D3) and a third one relaxed 490 random, grown and altered starts, and any that split or came within 4.3 Å of its periodic image was dropped. r²SCAN+rVV10 at 450 eV on a 1×1 k-mesh shifted off Γ began to relax 22 of their low structures, and went on with 5, of which 3 had the full settings. A potential also chose some of the relaxations' steps, but every structure here ends on DFT's own forces (at most 0.06 eV/Å, or 0.08 in the other relaxed methods).", "definitions": "A cluster is heaped if an atom sits on top of others, or stands over 1.2 Å above one and clearly further from the slab, so an upright one counts. Any other is called flat, and can be tilted, puckered or even three-dimensional. Either may be a saddle. One under which a bond of the slab has parted counts apart, as reacted. Reactions, alloying and defects weren't searched for. But for their difference, the energies are of the lower of flat and heaped, and a positive binding is a gain.", "known_errors": "This method missed our own marks against measurements. In r²SCAN+rVV10, dimers' binding on metals had a median error of 47% (0.09 eV; always guessing the measured median gives 34%), too strong in 6 of 14, with the right sign in 10 of 11 changes over 0.1 eV. Lone atoms' binding, nearly all on metals, had a median error of 26% (0.53 eV; always guessing the measured median gives 15%), too strong in 21 of 26, with the right sign in 48 of 62 changes over 0.1 eV. Whether the flat cluster of six is the lower gave the observed wetting in 50 of 59 pairs, and wrongly said 'wets' in 9 and 'does not wet' in 0, while guessing that metals alone are wetted gets 50. No nitride, silica or passivated face was among these. A search of twice the effort from another seed, on 25 random pairs of this sort, ended over 0.1 eV lower for 8 of 129 structures and as much higher for 1 (by at most 1.2 eV, or 11% of that one's binding against free atoms). It found 6 forms that the first hadn't, and missed 3. With a denser mesh (and a metal one layer thicker) or a wider sheet, the binding per atom of 12 clusters of four against free atoms moved by at most 0.09 eV (2%). Heaped less flat moved by at most 0.11 eV (10% of its mean size), but for one case whose new search missed the lowest heap, by 2.0 eV.", "doubts": ["Bulk Pd is magnetic in r²SCAN+rVV10, which the real metal isn't."], "energies_eV": {"heaped less flat, for the whole cluster (positive if flat is lower)": {"r²SCAN+rVV10": -0.26, "PBEsol": -0.33, "rev-vdW-DF2": -0.26, "HSE06+D3(BJ)": -0.34}, "binding per atom, against lone adatoms": {"r²SCAN+rVV10": 0.94, "PBEsol": 1.05, "rev-vdW-DF2": 0.88, "HSE06+D3(BJ)": 0.73}, "binding of the last atom, against a lone adatom": {"r²SCAN+rVV10": 1.15, "PBEsol": 1.4, "rev-vdW-DF2": 1.2}, "energy per atom over the bulk metal": {"r²SCAN+rVV10": 1.28, "PBEsol": 1.32, "rev-vdW-DF2": 1.19}, "binding per atom, against free atoms": {"r²SCAN+rVV10": 3.16, "PBEsol": 3.12, "rev-vdW-DF2": 2.83, "HSE06+D3(BJ)": 2.48}, "binding against two clusters, of 4 and 2 atoms": {"r²SCAN+rVV10": 1.71, "PBEsol": 2.18, "rev-vdW-DF2": 1.89, "HSE06+D3(BJ)": 1.34}, "binding against two clusters, of 3 and 3 atoms": {"r²SCAN+rVV10": 1.65, "PBEsol": 2.07, "rev-vdW-DF2": 1.81}}, "agreement_on_the_sign": {"heaped less flat, for the whole cluster (positive if flat is lower)": "all 4 methods agree", "binding per atom, against lone adatoms": "all 4 methods agree"}, "structures_in_r²SCAN+rVV10": {"surface_cell_ang": [[12.9, 0.0], [0.0, 10.39]], "flat": {"shape": "planar", "raised_atoms": 0, "distances_between_neighbours_ang": [2.51, 2.51, 2.58, 2.58, 2.71, 2.72, 2.72, 2.79, 2.79], "each_atom's_nearest_in_the_slab_ang": ["Zn 2.59, Zn 2.72", "Zn 2.59, Zn 2.72", "O 2.15", "O 2.10", "O 2.15", "O 1.99"], "heights_over_the_clean_slab's_highest_atom_but_H_ang": [2.1, 2.1, 1.59, 1.5, 1.59, 1.57], "largest_move_of_a_slab_atom_but_H_ang": 0.52, "bader_charge_e": 0.12, "atoms'_Hirshfeld_moments_muB": [0.0, 0.0, 0.0, 0.0, 0.0, 0.0], "moment_of_the_cell_muB": 0.0, "highest_filled_and_lowest_empty_level_on_the_mesh_from_the_vacuum_eV": [-5.08, -4.52], "binding_within_the_cluster_lifted_off_and_frozen_eV": 10.31, "binding_of_that_frozen_cluster_to_the_slab_eV": 8.41, "distance_to_its_periodic_image_ang": 5.7, "atoms_from_its_middle_ang": ["Pd -1.36 0.74 0.36", "Pd 1.36 0.74 0.36", "Pd 2.51 -1.52 -0.15", "Pd 0.00 -1.54 -0.24", "Pd -2.51 -1.52 -0.15", "Pd 0.00 3.11 -0.17"], "nearest_slab_atoms_ang": ["O 0.00 2.40 -2.03", "O 0.00 -3.07 -1.68", "O -3.22 -2.88 -1.66", "O 3.22 -2.88 -1.66", "Zn 0.00 0.42 -1.83", "Zn 3.07 0.38 -1.73", "Zn -3.07 0.38 -1.73", "Zn 1.57 -2.22 -2.62", "Zn -1.57 -2.22 -2.62", "Zn 0.00 5.38 -1.74", "Zn -1.75 2.92 -2.70", "Zn 1.75 2.92 -2.70", "O 1.56 -0.27 -2.85", "O -1.56 -0.27 -2.85", "O 3.22 2.27 -1.70", "O -3.22 2.27 -1.70"]}, "heaped": {"shape": "three-dimensional", "raised_atoms": 1, "distances_between_neighbours_ang": [2.53, 2.53, 2.53, 2.54, 2.62, 2.62, 2.63, 2.73, 2.77, 2.92], "each_atom's_nearest_in_the_slab_ang": ["Zn 2.54", "O 2.42, Zn 2.49, Zn 2.59", "Zn 3.75", "O 2.19", "O 2.09", "O 2.17"], "heights_over_the_clean_slab's_highest_atom_but_H_ang": [2.22, 1.78, 3.5, 1.7, 1.48, 1.62], "largest_move_of_a_slab_atom_but_H_ang": 0.46, "bader_charge_e": 0.2, "atoms'_Hirshfeld_moments_muB": [0.0, 0.2, 0.2, 0.0, -0.2, -0.2], "moment_of_the_cell_muB": 0.0, "highest_filled_and_lowest_empty_level_on_the_mesh_from_the_vacuum_eV": [-4.47, -4.18], "binding_within_the_cluster_lifted_off_and_frozen_eV": 11.76, "binding_of_that_frozen_cluster_to_the_slab_eV": 7.21, "distance_to_its_periodic_image_ang": 7.7, "atoms_from_its_middle_ang": ["Pd 1.37 1.20 0.17", "Pd -1.47 1.75 -0.27", "Pd -0.63 0.07 1.45", "Pd -2.27 -0.90 -0.35", "Pd 0.24 -1.17 -0.57", "Pd 2.76 -0.94 -0.43"], "nearest_slab_atoms_ang": ["O 0.30 -2.47 -2.21", "O 3.52 -2.28 -1.96", "O -2.93 -2.23 -1.96", "O -2.85 2.81 -1.94", "Zn -2.89 0.87 -2.12", "Zn 3.35 0.94 -2.00", "Zn 0.22 1.00 -2.08", "Zn 1.92 -1.61 -2.97", "O 0.29 2.96 -2.14", "Zn -1.31 -1.62 -2.98", "O 1.82 0.33 -3.12", "Zn -1.35 3.44 -2.96", "O -1.31 0.30 -3.17"]}}, "states_in_HSE06+D3(BJ)": {"flat": {"moment_of_the_cell_muB": 0.0, "highest_filled_and_lowest_empty_level_on_the_mesh_from_the_vacuum_eV": [-5.28, -4.06]}, "heaped": {"moment_of_the_cell_muB": 2.0, "highest_filled_and_lowest_empty_level_on_the_mesh_from_the_vacuum_eV": [-4.84, -3.66]}, "clean slab": {"band_edges_from_the_vacuum_on_a_2x2_mesh_through_Gamma_eV": [-6.7, -4.17]}, "D3's_part_of_heaped_less_flat_which_can_jump_with_coordination_eV": 0.19}, "lone_adatom": {"binding_against_the_free_atom_eV": {"r²SCAN+rVV10": 2.22, "PBEsol": 2.07, "rev-vdW-DF2": 1.96, "HSE06+D3(BJ)": 1.76}, "in_r²SCAN+rVV10": {"each_atom's_nearest_in_the_slab_ang": ["O 2.05"], "heights_over_the_clean_slab's_highest_atom_but_H_ang": [1.57], "largest_move_of_a_slab_atom_but_H_ang": 0.38, "bader_charge_e": 0.07, "atoms'_Hirshfeld_moments_muB": [0.0], "moment_of_the_cell_muB": 0.0, "highest_filled_and_lowest_empty_level_on_the_mesh_from_the_vacuum_eV": [-5.11, -3.96]}}, "free_atom's_unpaired_electrons": {"r²SCAN+rVV10": 0.0, "PBEsol": 0.0, "rev-vdW-DF2": 0.0, "HSE06+D3(BJ)": 0.0}, "bulk_metal_cohesive_energy_eV": {"r²SCAN+rVV10": 4.44, "PBEsol": 4.44, "rev-vdW-DF2": 4.02}, "clean_slab_in_r²SCAN+rVV10": {"band_edges_from_the_vacuum_on_a_2x2_mesh_through_Gamma_eV": [-5.91, -4.65]}, "other_runs": "Those of the lone adatom, the clean slab and the other references are in this pair's record of two atoms, and each smaller cluster's in its own.", "run_times": ["relaxations with a learned potential, and not DFT, 5 runs (134 atoms): 1 to 20 s each on one shared H100.", "search for a cluster's structures on the learned potential PET-MAD-S v1.6.0 (134 atoms): 896 s on 8 vCPUs (AMD EPYC).", "search for a cluster's structures on the learned potential PET-OMat-S v1.0.0 (134 atoms): 523 s on 8 vCPUs (AMD EPYC).", "r²SCAN+rVV10 points of a first look at a cluster, in the DFT code, 11 runs (134 atoms): 165 to 620 s each on 8 vCPUs (AMD EPYC, AMD EPYC 9755, Intel Xeon).", "r²SCAN+rVV10 points of a first look at a cluster (first steps chosen on PET-MAD-S v1.6.0, corrected to them), in the DFT code, 6 runs (134 atoms): 256 to 1,178 s each on 8 vCPUs (AMD EPYC, AMD EPYC 9755, Intel Xeon).", "r²SCAN+rVV10 points of a first look at a cluster (first steps chosen on PET-OMat-S v1.0.0, corrected to them), in the DFT code, 5 runs (134 atoms): 338 to 1,006 s each on 8 vCPUs (AMD EPYC, AMD EPYC 9755, Intel Xeon).", "r²SCAN+rVV10 points that relax a cluster (first steps chosen on PET-OMat-S v1.0.0, corrected to them), in the DFT code, 2 runs (134 atoms): 109 to 604 s each on 8 vCPUs (AMD EPYC, Intel Xeon).", "r²SCAN+rVV10 points that relax a cluster (first steps chosen on PET-MAD-S v1.6.0, corrected to them), in the DFT code, 2 runs (134 atoms): 83 to 133 s each on 8 vCPUs (AMD EPYC).", "r²SCAN+rVV10 points that relax a cluster, in the DFT code (134 atoms): 69 s on 8 vCPUs (Intel Xeon).", "r²SCAN+rVV10 points that relax a cluster, with the search for lower states (first steps chosen on PET-OMat-S v1.0.0, corrected to them), in the DFT code (134 atoms): 804 s on 16 vCPUs (AMD EPYC).", "r²SCAN+rVV10 points that relax a cluster, with the search for lower states (first steps chosen on PET-MAD-S v1.6.0, corrected to them), in the DFT code (134 atoms): 1,766 s on 16 vCPUs (Intel Xeon).", "r²SCAN+rVV10 points that relax a cluster, with the search for lower states, in the DFT code (134 atoms): 6,487 s on 16 vCPUs (Intel Xeon).", "PBEsol points that relax a cluster, with the search for lower states (first steps chosen on PET-OMat-S v1.0.0, corrected to them), in the DFT code (134 atoms): 312 s on 16 vCPUs (Intel Xeon).", "rev-vdW-DF2 points that relax a cluster, with the search for lower states (first steps chosen on PET-OMat-S v1.0.0, corrected to them), in the DFT code (134 atoms): 820 s on 16 vCPUs (Intel Xeon).", "HSE06+D3(BJ) single point of a cluster on its slab, with the search for lower states, in the DFT code, 2 runs (134 atoms): 203 to 400 s each on one H100.", "r²SCAN+rVV10 single points of a cluster lifted off its slab, with the search for lower states, in the DFT code, 2 runs (6 atoms): 409 to 514 s each on 8 vCPUs (Intel Xeon).", "PBEsol points that relax a cluster, with the search for lower states (first steps chosen on PET-MAD-S v1.6.0, corrected to them), in the DFT code (134 atoms): 458 s on 16 vCPUs (AMD EPYC).", "rev-vdW-DF2 points that relax a cluster, with the search for lower states (first steps chosen on PET-MAD-S v1.6.0, corrected to them), in the DFT code (134 atoms): 1,817 s on 16 vCPUs (Intel Xeon)."]}